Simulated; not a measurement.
{"series": "Adsorption of WCl5 on monoclinic HfO₂(-111)", "what_changes": "how the surface is ended", "about": "These values are gathered from the members' own records, and the series may have further members that aren't given here. A pair of members is compared in the methods that have both. The methods disagree on it if two put it in opposite orders, each by more than any stated margin, and it's otherwise too close to tell if one is within that margin. Signs are counted likewise. A percentage is null where the mean size is within the margin. Agreement between methods doesn't show that they're right.", "quantities": [{"quantity": "adsorption energy, in eV", "methods_and_checks": ["Plane-wave PAW DFT, with one adsorbate in a periodic slab's cell. A learned potential proposed the poses, r²SCAN+rVV10 relaxed the best, and the other functionals took its lowest structure, which they relaxed again on metals and left as it was elsewhere, so another form may be lower in them. Each value is for the lowest structure found in which the adsorbate stays whole, counted from the clean slab and the free adsorbate, and is negative for binding. A member that reacted in every start, or in effect in its lowest structure, is missing. Reactions weren't searched for and no barrier was calculated, so a member with no remark on a lower product may be only metastable too. Members can also differ in their cell, as each one's coverage shows, and unlike surfaces in their slab's thickness and in how fully they're ended."], "members": [{"member": "bare monoclinic HfO₂(-111)", "note": "0.8 per nm²; W bonded to the surface's O at 1.82 Å; its class is unchecked against measurements", "r²SCAN+rVV10": -3.73, "rev-vdW-DF2": -3.16, "RPBE-D3": -2.97, "HSE06-D3": -3.99, "ωB97M-V": -3.99}, {"member": "chlorinated monoclinic HfO₂(-111), with 2.3 terminal Cl and 6.9 bridging Cl per nm²", "note": "0.8 per nm²; W bonded to the surface's Cl at 2.71 Å; its class is unchecked against measurements", "r²SCAN+rVV10": -0.65, "rev-vdW-DF2": -0.54, "RPBE-D3": -0.52, "HSE06-D3": -0.93, "ωB97M-V": -0.75}, {"member": "fluorinated monoclinic HfO₂(-111), with 18.3 F per nm²", "note": "0.8 per nm²; Cl bonded to the surface's Hf at 2.49 Å, with 2 Hf–O and 3 Hf–F bonds of the slab opened; counted from a metastable form of the clean slab; its class is unchecked against measurements", "r²SCAN+rVV10": -1.22, "rev-vdW-DF2": -1.02, "RPBE-D3": -1.07, "HSE06-D3": -1.42, "ωB97M-V": -1.37}, {"member": "hydroxylated monoclinic HfO₂(-111), with 2.3 terminal OH and 2.3 bridging OH per nm²", "note": "0.8 per nm²; W bonded to the surface's O at 1.78 Å, hydrogen-bonded, with 1 O–H bond of the slab opened; the search also met a lower product of a reaction, at -3.62 eV in r²SCAN+rVV10; its class is unchecked against measurements", "r²SCAN+rVV10": -3.23, "rev-vdW-DF2": -2.7, "RPBE-D3": -2.67, "HSE06-D3": -3.59, "ωB97M-V": -3.4}, {"member": "hydroxylated monoclinic HfO₂(-111), with 2.3 terminal OH, 2.3 bridging OH and 2.3 H₂O per nm²", "note": "0.8 per nm²; W bonded to the surface's O at 1.76 Å, hydrogen-bonded, with 1 O–H bond of the slab opened; its class is unchecked against measurements", "r²SCAN+rVV10": -3.24, "rev-vdW-DF2": -2.7, "RPBE-D3": -2.71, "HSE06-D3": -3.59, "ωB97M-V": -3.41}], "agreement": {"margin": 0.05, "all methods": {"on_each_member's_sign": {"agree": 5, "disagree": 0}, "on_each_pair's_order": {"agree": 9, "disagree": 0, "too_close_to_tell": 1}}, "rev-vdW-DF2 against r²SCAN+rVV10": {"on_each_member's_sign": {"agree": 5, "disagree": 0}, "on_each_pair's_order": {"agree": 9, "disagree": 0, "too_close_to_tell": 1}, "mean_difference": 0.39, "mean_absolute_difference_as_percent_of_the_mean_size": 16.2, "mean_absolute_difference_in_changes_between_members_as_percent_of_their_mean_size": 15.4}, "RPBE-D3 against r²SCAN+rVV10": {"on_each_member's_sign": {"agree": 5, "disagree": 0}, "on_each_pair's_order": {"agree": 9, "disagree": 0, "too_close_to_tell": 1}, "mean_difference": 0.426, "mean_absolute_difference_as_percent_of_the_mean_size": 17.6, "mean_absolute_difference_in_changes_between_members_as_percent_of_their_mean_size": 20.4}, "HSE06-D3 against r²SCAN+rVV10": {"on_each_member's_sign": {"agree": 5, "disagree": 0}, "on_each_pair's_order": {"agree": 9, "disagree": 0, "too_close_to_tell": 1}, "mean_difference": -0.29, "mean_absolute_difference_as_percent_of_the_mean_size": 12.0, "mean_absolute_difference_in_changes_between_members_as_percent_of_their_mean_size": 5.0}, "ωB97M-V against r²SCAN+rVV10": {"on_each_member's_sign": {"agree": 5, "disagree": 0}, "on_each_pair's_order": {"agree": 9, "disagree": 0, "too_close_to_tell": 1}, "mean_difference": -0.17, "mean_absolute_difference_as_percent_of_the_mean_size": 7.0, "mean_absolute_difference_in_changes_between_members_as_percent_of_their_mean_size": 4.2}}}]}